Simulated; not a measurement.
{"series": "Thermal ALD from Ir(CH2CHCHCH2)Cp and O3 and then H2", "what_changes": "the film or its face", "about": "These values are gathered from the members' own records, and the series may have further members that aren't given here. A pair of members is compared in the methods that have both. The methods disagree on it if two put it in opposite orders, each by more than any stated margin, and it's otherwise too close to tell if one is within that margin. Signs are counted likewise. A percentage is null where the mean size is within the margin. Agreement between methods doesn't show that they're right.", "quantities": [{"quantity": "the lowest temperature at which the film grows, limited or not, in K", "methods_and_checks": ["Our own mean-field simulations of thermal ALD on one face of the film, every 25 °C from 50 to 650 °C, with rate constants from plane-wave DFT: rev-vdW-DF2's structures and vibrations, and each functional's single points. Doses are 10 Pa of the precursor for 2 s and 100 Pa of each co-reactant for 10 s. optB88-vdW is close kin to rev-vdW-DF2, and RPBE has no dispersion, which can give a molecule a false barrier to landing. The model has only the film's own surface and buries free carbon only where a quantity says so, so it can miss the decomposition that ends a real window. It assumes that by-products never return, so that an uphill cycle can run, that a dose of Si or B limits itself, and that just one layer of a compound film can react in a cycle, and mixes freely. It also assumes that H and a co-reactant's own species don't crowd the precursor's, though in DFT's layers they do. Many windows rest on that, so a note gives rev-vdW-DF2's value with shared crowding where it differs. Each cycle has its own list of steps, whose choice can change a carbon-bearing precursor's growth hundreds of times, and decide whether there is any. A full layer can jam, since a step's products need their whole size in it, which can give a false lack of growth. Growth can be very sensitive to those sizes: making one residue 7% smaller cut one cycle's a hundredfold, and giving fragments that differ only in H their own sizes, in place of one, moved some onsets by over 200 K, in several functionals alike. Growth counts as the film's where it's near its composition, the precursor doesn't go on depositing with its residues, and no one foreign solid stays favoured, with over one atom a nm² of its foreign elements on the face, through all the doses (in unlimited growth, the precursor's) of the last cycle, or of most of the last ones where they swing. One usually is after some dose, so a real film may be impure. Growth doesn't count as self-limited where a longer dose of the precursor, or of a co-reactant with Al or Zn, was found to raise the deposit steeply, to several layers. All four functionals put every checked deposition from a halide, a carbonyl or RuO4 too far uphill, by about half of its enthalpy's mean size, so a lack of growth, or etching, may be false even where they agree. This model missed our pass mark against published processes (70% of each outcome right, and temperatures within 50 K, better than guessing their median and 75% in order). So did an earlier version, whose cases guided its changes. It ran at its own doses, on flat faces, and is fitted to no case, but wasn't built blind to any. Growth counted, self-limited or not, at any temperature that the paper tried, unless one foreign solid stayed favoured. The figures are rev-vdW-DF2's. Its new cases are too few for a pass. Of 6 processes that grew the metal, it grew it in 3, but all of those are just old cases with one more dose. In 6 that grew an oxide or a nitride, it grew no metal, but nothing else either. For 7 precursors, its temperatures of decomposition were a mean 219 K from the published ones (42% of the absolute temperature; +162 K with its sign), or 120 K (23%; +40 K) if their carbon can become graphite, against 85 K for guessing their median. Many of the published ones are only upper bounds, and one is disputed. On the old cases, which are no test of the changes, it grew the metal in 19 of the 24 that did (RPBE in 4, and rev-vdW-DF2 in 2 if every adsorbate crowds every other), and wrongly in 3 of the 11 that didn't. It was off by 78 K (16%; +58 K) in 18 lowest reported temperatures of growth, against 47 K for guessing, and by 267 K (50%; +255 K) in 8 of decomposition, or 126 K (24%; +37 K) with graphite, against 86 K. Temperatures outside 50 to 650 °C count as those ends, and without graphite 9 of the 15 precursors didn't decompose below 650 °C. Most of the processes that grew the metal burn the ligands of Ru, Rh or Ir, and none confirms the model's growth from a chloride, or of a silicide or an aluminide. The model also missed our pass mark on published processes for Co, Cu, Ni, Pt, W and four nitrides, with no silicide or aluminide among them. They were listed beforehand, but the model was then changed after runs on closely related cycles, and a few weren't calculated. In rev-vdW-DF2 it grew the metal in 13 of 15 that did (7 if every adsorbate crowds every other, and 4 in RPBE), though two of those were only a Cu precursor's own decomposition. The count stayed at 13 until more of nitrogen's steps were added, which made it 14, but that came after these results had been seen, so the gain is no test. It grew the metal in just 2 of 12 more that had been set aside as poorer tests. It grew a conducting nitride in 2 of 10 that did, and only from 450 °C. Of 28 that gave an oxide, another nitride or nothing, it wrongly grew the conductor in 11 (4 with that crowding), and nothing in 14. With O₂ or O₃ as the only co-reactant, all 12 processes of Co, Cu, Ni and W really gave oxides, but it gave the metal in 7. It was off by a mean 122 K (23% of the absolute temperature; +89 K with its sign) in 11 lowest reported temperatures of growth, most of all on the nitrides, against 79 K for guessing their median. In 11 temperatures of decomposition, many only bounds and none on Cu or Ni, it was off by 264 K (51%; +264 K), or 135 K (26%; +84 K) with graphite, against 66 K. Those figures count as 650 °C the 2 that didn't grow below that, and the 7 that didn't decompose (1 with graphite)."], "members": [{"member": "Ir(100)", "note": "None up to 923 K in RPBE. Perhaps lower in rev-vdW-DF2, r²SCAN+rVV10 and optB88-vdW. With shared crowding, 373 K. At 200 °C rev-vdW-DF2 favours solid C after Ir(CH2CHCHCH2)Cp, by 0.81 eV an atom; and IrO2 after O3, by 0.51 eV an atom. The model keeps such atoms on top, for another dose to remove, so a real film may be less pure, or that solid. The precursor's carbon has no sink in the model's main runs, so any that stays shuts the face, and limits the growth by assumption. A lack of deposition by the precursor alone, or a window's upper end, is therefore no sign that it's stable. In the other limit, if its carbon can also become graphite with no barrier, which may be too easy, the precursor alone first goes on depositing at 225 °C in rev-vdW-DF2. Only bare C atoms and chains become graphite, so any other fragments can jam the face, and delay that by over 100 K. IrO2 or IrO3 leaves as fast as its vapour pressure in the model allows at 325 to 650 °C in rev-vdW-DF2; 500 to 650 °C in r²SCAN+rVV10; 350 to 650 °C in optB88-vdW. That rate is an upper bound, and the pressure can be several powers of ten off, so any etching, onset or end of growth there is unsure. Up to 400 °C the film is etched as IrO3 in only some functionals (400 °C in rev-vdW-DF2; 400 °C in optB88-vdW; 50 to 400 °C in RPBE), so that may be their error. At 50 °C that gas's vapour pressure is about 1e-21 Pa in rev-vdW-DF2, 1e-30 Pa in r²SCAN+rVV10, 1e-22 Pa in optB88-vdW and 1e2 Pa in RPBE.", "rev-vdW-DF2": 323.0, "r²SCAN+rVV10": 323.0, "optB88-vdW": 323.0}, {"member": "Ir(111)", "note": "None up to 923 K in RPBE. With shared crowding, 498 K. The cycles already deposit from 373 K in rev-vdW-DF2 (solid C) and 373 K in optB88-vdW (solid C), and only the favouring of that solid keeps this from counting. How much of it would form wasn't calculated. At 275 °C rev-vdW-DF2 favours solid C after Ir(CH2CHCHCH2)Cp, by 0.97 eV an atom; and IrO2 after O3, by 1.02 eV an atom. The model keeps such atoms on top, for another dose to remove, so a real film may be less pure, or that solid. The precursor's carbon has no sink in the model's main runs, so any that stays shuts the face, and limits the growth by assumption. A lack of deposition by the precursor alone, or a window's upper end, is therefore no sign that it's stable. In the other limit, if its carbon can also become graphite with no barrier, which may be too easy, the precursor alone first goes on depositing at 475 °C in rev-vdW-DF2. Only bare C atoms and chains become graphite, so any other fragments can jam the face, and delay that by over 100 K. IrO2 or IrO3 leaves as fast as its vapour pressure in the model allows at 325 to 350 and 425 to 650 °C in rev-vdW-DF2; 500 to 650 °C in r²SCAN+rVV10; 325 to 650 °C in optB88-vdW. That rate is an upper bound, and the pressure can be several powers of ten off, so any etching, onset or end of growth there is unsure. At 50 and 150 °C in r²SCAN+rVV10 the cycles don't settle, but swing, and their mean is given. Such swings need the model's uniform layer, and may not be real. Up to 400 °C the film is etched as IrO3 in only some functionals (400 °C in optB88-vdW; 50 to 400 °C in RPBE), so that may be their error. At 50 °C that gas's vapour pressure is about 1e-21 Pa in rev-vdW-DF2, 1e-30 Pa in r²SCAN+rVV10, 1e-22 Pa in optB88-vdW and 1e2 Pa in RPBE.", "rev-vdW-DF2": 448.0, "optB88-vdW": 498.0}, {"member": "Ir(211)", "note": "None up to 923 K in RPBE. With shared crowding, 623 K. At 300 °C rev-vdW-DF2 favours solid C after Ir(CH2CHCHCH2)Cp, by 0.91 eV an atom; and IrO2 after O3, by 1.06 eV an atom. The model keeps such atoms on top, for another dose to remove, so a real film may be less pure, or that solid. In the model all sites are alike, and each fragment and top has the best place that was found, so on this face every site can act as the step's edge, and the terraces have no paths of their own. As the precursor lands, a ligand already lets go of much of its hold on the metal, so its binding includes that, and its first barriers aren't those of the whole molecule. Whether a search finds such a form is partly chance, and can make similar precursors' binding differ by over 2 eV. The precursor's carbon has no sink in the model's main runs, so any that stays shuts the face, and limits the growth by assumption. A lack of deposition by the precursor alone, or a window's upper end, is therefore no sign that it's stable. In the other limit, if its carbon can also become graphite with no barrier, which may be too easy, the precursor alone first goes on depositing at 375 °C in rev-vdW-DF2. Only bare C atoms and chains become graphite, so any other fragments can jam the face, and delay that by over 100 K. IrO2 or IrO3 leaves as fast as its vapour pressure in the model allows at 325 and 400 to 650 °C in rev-vdW-DF2; 500 to 650 °C in r²SCAN+rVV10; 325 to 650 °C in optB88-vdW; 75 °C in RPBE. That rate is an upper bound, and the pressure can be several powers of ten off, so any etching, onset or end of growth there is unsure. Growth counts as self-limited at 225 to 300 °C in optB88-vdW, but may not be saturated, since at up to 100 K less the deposit rises steeply with a longer dose. At 200 °C in optB88-vdW the cycles don't settle, but swing, and their mean is given. Such swings need the model's uniform layer, and may not be real. Up to 400 °C the film is etched as IrO3 in only some functionals (400 °C in rev-vdW-DF2; 50 to 400 °C in RPBE), so that may be their error. At 50 °C that gas's vapour pressure is about 1e-21 Pa in rev-vdW-DF2, 1e-30 Pa in r²SCAN+rVV10, 1e-22 Pa in optB88-vdW and 1e2 Pa in RPBE.", "rev-vdW-DF2": 498.0, "r²SCAN+rVV10": 548.0, "optB88-vdW": 423.0}]}, {"quantity": "the lowest temperature at which the precursor by itself goes on depositing its metal, or a carbide, nitride, oxide or phosphide of it, in K", "methods_and_checks": ["Our own mean-field simulations of thermal ALD on one face of the film, every 25 °C from 50 to 650 °C, with rate constants from plane-wave DFT: rev-vdW-DF2's structures and vibrations, and each functional's single points. Doses are 10 Pa of the precursor for 2 s and 100 Pa of each co-reactant for 10 s. optB88-vdW is close kin to rev-vdW-DF2, and RPBE has no dispersion, which can give a molecule a false barrier to landing. The model has only the film's own surface and buries free carbon only where a quantity says so, so it can miss the decomposition that ends a real window. It assumes that by-products never return, so that an uphill cycle can run, that a dose of Si or B limits itself, and that just one layer of a compound film can react in a cycle, and mixes freely. It also assumes that H and a co-reactant's own species don't crowd the precursor's, though in DFT's layers they do. Many windows rest on that, so a note gives rev-vdW-DF2's value with shared crowding where it differs. Each cycle has its own list of steps, whose choice can change a carbon-bearing precursor's growth hundreds of times, and decide whether there is any. A full layer can jam, since a step's products need their whole size in it, which can give a false lack of growth. Growth can be very sensitive to those sizes: making one residue 7% smaller cut one cycle's a hundredfold, and giving fragments that differ only in H their own sizes, in place of one, moved some onsets by over 200 K, in several functionals alike. Growth counts as the film's where it's near its composition, the precursor doesn't go on depositing with its residues, and no one foreign solid stays favoured, with over one atom a nm² of its foreign elements on the face, through all the doses (in unlimited growth, the precursor's) of the last cycle, or of most of the last ones where they swing. One usually is after some dose, so a real film may be impure. Growth doesn't count as self-limited where a longer dose of the precursor, or of a co-reactant with Al or Zn, was found to raise the deposit steeply, to several layers. All four functionals put every checked deposition from a halide, a carbonyl or RuO4 too far uphill, by about half of its enthalpy's mean size, so a lack of growth, or etching, may be false even where they agree. This model missed our pass mark against published processes (70% of each outcome right, and temperatures within 50 K, better than guessing their median and 75% in order). So did an earlier version, whose cases guided its changes. It ran at its own doses, on flat faces, and is fitted to no case, but wasn't built blind to any. Growth counted, self-limited or not, at any temperature that the paper tried, unless one foreign solid stayed favoured. The figures are rev-vdW-DF2's. Its new cases are too few for a pass. Of 6 processes that grew the metal, it grew it in 3, but all of those are just old cases with one more dose. In 6 that grew an oxide or a nitride, it grew no metal, but nothing else either. For 7 precursors, its temperatures of decomposition were a mean 219 K from the published ones (42% of the absolute temperature; +162 K with its sign), or 120 K (23%; +40 K) if their carbon can become graphite, against 85 K for guessing their median. Many of the published ones are only upper bounds, and one is disputed. On the old cases, which are no test of the changes, it grew the metal in 19 of the 24 that did (RPBE in 4, and rev-vdW-DF2 in 2 if every adsorbate crowds every other), and wrongly in 3 of the 11 that didn't. It was off by 78 K (16%; +58 K) in 18 lowest reported temperatures of growth, against 47 K for guessing, and by 267 K (50%; +255 K) in 8 of decomposition, or 126 K (24%; +37 K) with graphite, against 86 K. Temperatures outside 50 to 650 °C count as those ends, and without graphite 9 of the 15 precursors didn't decompose below 650 °C. Most of the processes that grew the metal burn the ligands of Ru, Rh or Ir, and none confirms the model's growth from a chloride, or of a silicide or an aluminide. The model also missed our pass mark on published processes for Co, Cu, Ni, Pt, W and four nitrides, with no silicide or aluminide among them. They were listed beforehand, but the model was then changed after runs on closely related cycles, and a few weren't calculated. In rev-vdW-DF2 it grew the metal in 13 of 15 that did (7 if every adsorbate crowds every other, and 4 in RPBE), though two of those were only a Cu precursor's own decomposition. The count stayed at 13 until more of nitrogen's steps were added, which made it 14, but that came after these results had been seen, so the gain is no test. It grew the metal in just 2 of 12 more that had been set aside as poorer tests. It grew a conducting nitride in 2 of 10 that did, and only from 450 °C. Of 28 that gave an oxide, another nitride or nothing, it wrongly grew the conductor in 11 (4 with that crowding), and nothing in 14. With O₂ or O₃ as the only co-reactant, all 12 processes of Co, Cu, Ni and W really gave oxides, but it gave the metal in 7. It was off by a mean 122 K (23% of the absolute temperature; +89 K with its sign) in 11 lowest reported temperatures of growth, most of all on the nitrides, against 79 K for guessing their median. In 11 temperatures of decomposition, many only bounds and none on Cu or Ni, it was off by 264 K (51%; +264 K), or 135 K (26%; +84 K) with graphite, against 66 K. Those figures count as 650 °C the 2 that didn't grow below that, and the 7 that didn't decompose (1 with graphite)."], "members": [{"member": "Ir(100)", "note": "No temperature can be given in rev-vdW-DF2, r²SCAN+rVV10 and RPBE. With shared crowding, 798 K. The precursor's carbon has no sink in the model's main runs, so any that stays shuts the face, and limits the growth by assumption. A lack of deposition by the precursor alone, or a window's upper end, is therefore no sign that it's stable. In the other limit, if its carbon can also become graphite with no barrier, which may be too easy, the precursor alone first goes on depositing at 225 °C in rev-vdW-DF2. Only bare C atoms and chains become graphite, so any other fragments can jam the face, and delay that by over 100 K.", "optB88-vdW": 698.0}, {"member": "Ir(111)", "note": "No temperature can be given in RPBE. With shared crowding, 773 K. The precursor's carbon has no sink in the model's main runs, so any that stays shuts the face, and limits the growth by assumption. A lack of deposition by the precursor alone, or a window's upper end, is therefore no sign that it's stable. In the other limit, if its carbon can also become graphite with no barrier, which may be too easy, the precursor alone first goes on depositing at 475 °C in rev-vdW-DF2. Only bare C atoms and chains become graphite, so any other fragments can jam the face, and delay that by over 100 K.", "rev-vdW-DF2": 848.0, "r²SCAN+rVV10": 873.0, "optB88-vdW": 848.0}, {"member": "Ir(211)", "note": "No temperature can be given in r²SCAN+rVV10 and RPBE. With shared crowding, none. In the model all sites are alike, and each fragment and top has the best place that was found, so on this face every site can act as the step's edge, and the terraces have no paths of their own. As the precursor lands, a ligand already lets go of much of its hold on the metal, so its binding includes that, and its first barriers aren't those of the whole molecule. Whether a search finds such a form is partly chance, and can make similar precursors' binding differ by over 2 eV. The precursor's carbon has no sink in the model's main runs, so any that stays shuts the face, and limits the growth by assumption. A lack of deposition by the precursor alone, or a window's upper end, is therefore no sign that it's stable. In the other limit, if its carbon can also become graphite with no barrier, which may be too easy, the precursor alone first goes on depositing at 375 °C in rev-vdW-DF2. Only bare C atoms and chains become graphite, so any other fragments can jam the face, and delay that by over 100 K.", "rev-vdW-DF2": 898.0, "optB88-vdW": 848.0}], "agreement": {"margin": 25.0, "all methods": {"on_each_member's_sign": {"agree": 2, "disagree": 0}, "on_each_pair's_order": {"agree": 0, "disagree": 0, "too_close_to_tell": 1}}, "rev-vdW-DF2 against optB88-vdW": {"on_each_member's_sign": {"agree": 2, "disagree": 0}, "on_each_pair's_order": {"agree": 0, "disagree": 0, "too_close_to_tell": 1}, "mean_difference": 25.0, "mean_absolute_difference_as_percent_of_the_mean_size": 2.9, "mean_absolute_difference_in_changes_between_members_as_percent_of_their_mean_size": null}}}, {"quantity": "the lowest temperature at which one dose of the precursor by itself leaves a C atom a nm² in broken ligands, in K", "methods_and_checks": ["Our own mean-field simulations of thermal ALD on one face of the film, every 25 °C from 50 to 650 °C, with rate constants from plane-wave DFT: rev-vdW-DF2's structures and vibrations, and each functional's single points. Doses are 10 Pa of the precursor for 2 s and 100 Pa of each co-reactant for 10 s. optB88-vdW is close kin to rev-vdW-DF2, and RPBE has no dispersion, which can give a molecule a false barrier to landing. The model has only the film's own surface and buries free carbon only where a quantity says so, so it can miss the decomposition that ends a real window. It assumes that by-products never return, so that an uphill cycle can run, that a dose of Si or B limits itself, and that just one layer of a compound film can react in a cycle, and mixes freely. It also assumes that H and a co-reactant's own species don't crowd the precursor's, though in DFT's layers they do. Many windows rest on that, so a note gives rev-vdW-DF2's value with shared crowding where it differs. Each cycle has its own list of steps, whose choice can change a carbon-bearing precursor's growth hundreds of times, and decide whether there is any. A full layer can jam, since a step's products need their whole size in it, which can give a false lack of growth. Growth can be very sensitive to those sizes: making one residue 7% smaller cut one cycle's a hundredfold, and giving fragments that differ only in H their own sizes, in place of one, moved some onsets by over 200 K, in several functionals alike. Growth counts as the film's where it's near its composition, the precursor doesn't go on depositing with its residues, and no one foreign solid stays favoured, with over one atom a nm² of its foreign elements on the face, through all the doses (in unlimited growth, the precursor's) of the last cycle, or of most of the last ones where they swing. One usually is after some dose, so a real film may be impure. Growth doesn't count as self-limited where a longer dose of the precursor, or of a co-reactant with Al or Zn, was found to raise the deposit steeply, to several layers. All four functionals put every checked deposition from a halide, a carbonyl or RuO4 too far uphill, by about half of its enthalpy's mean size, so a lack of growth, or etching, may be false even where they agree. This model missed our pass mark against published processes (70% of each outcome right, and temperatures within 50 K, better than guessing their median and 75% in order). So did an earlier version, whose cases guided its changes. It ran at its own doses, on flat faces, and is fitted to no case, but wasn't built blind to any. Growth counted, self-limited or not, at any temperature that the paper tried, unless one foreign solid stayed favoured. The figures are rev-vdW-DF2's. Its new cases are too few for a pass. Of 6 processes that grew the metal, it grew it in 3, but all of those are just old cases with one more dose. In 6 that grew an oxide or a nitride, it grew no metal, but nothing else either. For 7 precursors, its temperatures of decomposition were a mean 219 K from the published ones (42% of the absolute temperature; +162 K with its sign), or 120 K (23%; +40 K) if their carbon can become graphite, against 85 K for guessing their median. Many of the published ones are only upper bounds, and one is disputed. On the old cases, which are no test of the changes, it grew the metal in 19 of the 24 that did (RPBE in 4, and rev-vdW-DF2 in 2 if every adsorbate crowds every other), and wrongly in 3 of the 11 that didn't. It was off by 78 K (16%; +58 K) in 18 lowest reported temperatures of growth, against 47 K for guessing, and by 267 K (50%; +255 K) in 8 of decomposition, or 126 K (24%; +37 K) with graphite, against 86 K. Temperatures outside 50 to 650 °C count as those ends, and without graphite 9 of the 15 precursors didn't decompose below 650 °C. Most of the processes that grew the metal burn the ligands of Ru, Rh or Ir, and none confirms the model's growth from a chloride, or of a silicide or an aluminide. The model also missed our pass mark on published processes for Co, Cu, Ni, Pt, W and four nitrides, with no silicide or aluminide among them. They were listed beforehand, but the model was then changed after runs on closely related cycles, and a few weren't calculated. In rev-vdW-DF2 it grew the metal in 13 of 15 that did (7 if every adsorbate crowds every other, and 4 in RPBE), though two of those were only a Cu precursor's own decomposition. The count stayed at 13 until more of nitrogen's steps were added, which made it 14, but that came after these results had been seen, so the gain is no test. It grew the metal in just 2 of 12 more that had been set aside as poorer tests. It grew a conducting nitride in 2 of 10 that did, and only from 450 °C. Of 28 that gave an oxide, another nitride or nothing, it wrongly grew the conductor in 11 (4 with that crowding), and nothing in 14. With O₂ or O₃ as the only co-reactant, all 12 processes of Co, Cu, Ni and W really gave oxides, but it gave the metal in 7. It was off by a mean 122 K (23% of the absolute temperature; +89 K with its sign) in 11 lowest reported temperatures of growth, most of all on the nitrides, against 79 K for guessing their median. In 11 temperatures of decomposition, many only bounds and none on Cu or Ni, it was off by 264 K (51%; +264 K), or 135 K (26%; +84 K) with graphite, against 66 K. Those figures count as 650 °C the 2 that didn't grow below that, and the 7 that didn't decompose (1 with graphite)."], "members": [{"member": "Ir(100)", "note": "None up to 923 K in RPBE. Perhaps lower in rev-vdW-DF2, r²SCAN+rVV10 and optB88-vdW. The precursor's carbon has no sink in the model's main runs, so any that stays shuts the face, and limits the growth by assumption. A lack of deposition by the precursor alone, or a window's upper end, is therefore no sign that it's stable. In the other limit, if its carbon can also become graphite with no barrier, which may be too easy, the precursor alone first goes on depositing at 225 °C in rev-vdW-DF2. Only bare C atoms and chains become graphite, so any other fragments can jam the face, and delay that by over 100 K.", "rev-vdW-DF2": 323.0, "r²SCAN+rVV10": 323.0, "optB88-vdW": 323.0}, {"member": "Ir(111)", "note": "None up to 923 K in RPBE. Perhaps lower in rev-vdW-DF2, r²SCAN+rVV10 and optB88-vdW. The precursor's carbon has no sink in the model's main runs, so any that stays shuts the face, and limits the growth by assumption. A lack of deposition by the precursor alone, or a window's upper end, is therefore no sign that it's stable. In the other limit, if its carbon can also become graphite with no barrier, which may be too easy, the precursor alone first goes on depositing at 475 °C in rev-vdW-DF2. Only bare C atoms and chains become graphite, so any other fragments can jam the face, and delay that by over 100 K.", "rev-vdW-DF2": 323.0, "r²SCAN+rVV10": 323.0, "optB88-vdW": 323.0}, {"member": "Ir(211)", "note": "Perhaps lower in rev-vdW-DF2, r²SCAN+rVV10, optB88-vdW and RPBE. In the model all sites are alike, and each fragment and top has the best place that was found, so on this face every site can act as the step's edge, and the terraces have no paths of their own. As the precursor lands, a ligand already lets go of much of its hold on the metal, so its binding includes that, and its first barriers aren't those of the whole molecule. Whether a search finds such a form is partly chance, and can make similar precursors' binding differ by over 2 eV. The precursor's carbon has no sink in the model's main runs, so any that stays shuts the face, and limits the growth by assumption. A lack of deposition by the precursor alone, or a window's upper end, is therefore no sign that it's stable. In the other limit, if its carbon can also become graphite with no barrier, which may be too easy, the precursor alone first goes on depositing at 375 °C in rev-vdW-DF2. Only bare C atoms and chains become graphite, so any other fragments can jam the face, and delay that by over 100 K.", "rev-vdW-DF2": 323.0, "r²SCAN+rVV10": 323.0, "optB88-vdW": 323.0, "RPBE": 323.0}], "agreement": {"margin": 25.0, "all methods but RPBE": {"on_each_member's_sign": {"agree": 3, "disagree": 0}, "on_each_pair's_order": {"agree": 0, "disagree": 0, "too_close_to_tell": 3}}, "all methods": {"on_each_member's_sign": {"agree": 3, "disagree": 0}, "on_each_pair's_order": {"agree": 0, "disagree": 0, "too_close_to_tell": 3}}, "r²SCAN+rVV10 against rev-vdW-DF2": {"on_each_member's_sign": {"agree": 3, "disagree": 0}, "on_each_pair's_order": {"agree": 0, "disagree": 0, "too_close_to_tell": 3}, "mean_difference": 0.0, "mean_absolute_difference_as_percent_of_the_mean_size": 0.0, "mean_absolute_difference_in_changes_between_members_as_percent_of_their_mean_size": null}, "optB88-vdW against rev-vdW-DF2": {"on_each_member's_sign": {"agree": 3, "disagree": 0}, "on_each_pair's_order": {"agree": 0, "disagree": 0, "too_close_to_tell": 3}, "mean_difference": 0.0, "mean_absolute_difference_as_percent_of_the_mean_size": 0.0, "mean_absolute_difference_in_changes_between_members_as_percent_of_their_mean_size": null}}}, {"quantity": "the lowest temperature at which the precursor by itself goes on depositing if its carbon can also become graphite with no barrier, in K", "methods_and_checks": ["Our own mean-field simulations of thermal ALD on one face of the film, every 25 °C from 50 to 650 °C, with rate constants from plane-wave DFT: rev-vdW-DF2's structures and vibrations, and each functional's single points. Doses are 10 Pa of the precursor for 2 s and 100 Pa of each co-reactant for 10 s. optB88-vdW is close kin to rev-vdW-DF2, and RPBE has no dispersion, which can give a molecule a false barrier to landing. The model has only the film's own surface and buries free carbon only where a quantity says so, so it can miss the decomposition that ends a real window. It assumes that by-products never return, so that an uphill cycle can run, that a dose of Si or B limits itself, and that just one layer of a compound film can react in a cycle, and mixes freely. It also assumes that H and a co-reactant's own species don't crowd the precursor's, though in DFT's layers they do. Many windows rest on that, so a note gives rev-vdW-DF2's value with shared crowding where it differs. Each cycle has its own list of steps, whose choice can change a carbon-bearing precursor's growth hundreds of times, and decide whether there is any. A full layer can jam, since a step's products need their whole size in it, which can give a false lack of growth. Growth can be very sensitive to those sizes: making one residue 7% smaller cut one cycle's a hundredfold, and giving fragments that differ only in H their own sizes, in place of one, moved some onsets by over 200 K, in several functionals alike. Growth counts as the film's where it's near its composition, the precursor doesn't go on depositing with its residues, and no one foreign solid stays favoured, with over one atom a nm² of its foreign elements on the face, through all the doses (in unlimited growth, the precursor's) of the last cycle, or of most of the last ones where they swing. One usually is after some dose, so a real film may be impure. Growth doesn't count as self-limited where a longer dose of the precursor, or of a co-reactant with Al or Zn, was found to raise the deposit steeply, to several layers. All four functionals put every checked deposition from a halide, a carbonyl or RuO4 too far uphill, by about half of its enthalpy's mean size, so a lack of growth, or etching, may be false even where they agree. This model missed our pass mark against published processes (70% of each outcome right, and temperatures within 50 K, better than guessing their median and 75% in order). So did an earlier version, whose cases guided its changes. It ran at its own doses, on flat faces, and is fitted to no case, but wasn't built blind to any. Growth counted, self-limited or not, at any temperature that the paper tried, unless one foreign solid stayed favoured. The figures are rev-vdW-DF2's. Its new cases are too few for a pass. Of 6 processes that grew the metal, it grew it in 3, but all of those are just old cases with one more dose. In 6 that grew an oxide or a nitride, it grew no metal, but nothing else either. For 7 precursors, its temperatures of decomposition were a mean 219 K from the published ones (42% of the absolute temperature; +162 K with its sign), or 120 K (23%; +40 K) if their carbon can become graphite, against 85 K for guessing their median. Many of the published ones are only upper bounds, and one is disputed. On the old cases, which are no test of the changes, it grew the metal in 19 of the 24 that did (RPBE in 4, and rev-vdW-DF2 in 2 if every adsorbate crowds every other), and wrongly in 3 of the 11 that didn't. It was off by 78 K (16%; +58 K) in 18 lowest reported temperatures of growth, against 47 K for guessing, and by 267 K (50%; +255 K) in 8 of decomposition, or 126 K (24%; +37 K) with graphite, against 86 K. Temperatures outside 50 to 650 °C count as those ends, and without graphite 9 of the 15 precursors didn't decompose below 650 °C. Most of the processes that grew the metal burn the ligands of Ru, Rh or Ir, and none confirms the model's growth from a chloride, or of a silicide or an aluminide. The model also missed our pass mark on published processes for Co, Cu, Ni, Pt, W and four nitrides, with no silicide or aluminide among them. They were listed beforehand, but the model was then changed after runs on closely related cycles, and a few weren't calculated. In rev-vdW-DF2 it grew the metal in 13 of 15 that did (7 if every adsorbate crowds every other, and 4 in RPBE), though two of those were only a Cu precursor's own decomposition. The count stayed at 13 until more of nitrogen's steps were added, which made it 14, but that came after these results had been seen, so the gain is no test. It grew the metal in just 2 of 12 more that had been set aside as poorer tests. It grew a conducting nitride in 2 of 10 that did, and only from 450 °C. Of 28 that gave an oxide, another nitride or nothing, it wrongly grew the conductor in 11 (4 with that crowding), and nothing in 14. With O₂ or O₃ as the only co-reactant, all 12 processes of Co, Cu, Ni and W really gave oxides, but it gave the metal in 7. It was off by a mean 122 K (23% of the absolute temperature; +89 K with its sign) in 11 lowest reported temperatures of growth, most of all on the nitrides, against 79 K for guessing their median. In 11 temperatures of decomposition, many only bounds and none on Cu or Ni, it was off by 264 K (51%; +264 K), or 135 K (26%; +84 K) with graphite, against 66 K. Those figures count as 650 °C the 2 that didn't grow below that, and the 7 that didn't decompose (1 with graphite)."], "members": [{"member": "Ir(100)", "note": "No temperature can be given in RPBE. With shared crowding, 523 K. The precursor's carbon has no sink in the model's main runs, so any that stays shuts the face, and limits the growth by assumption. A lack of deposition by the precursor alone, or a window's upper end, is therefore no sign that it's stable. In the other limit, if its carbon can also become graphite with no barrier, which may be too easy, the precursor alone first goes on depositing at 225 °C in rev-vdW-DF2. Only bare C atoms and chains become graphite, so any other fragments can jam the face, and delay that by over 100 K.", "rev-vdW-DF2": 498.0, "optB88-vdW": 523.0}, {"member": "Ir(111)", "note": "No temperature can be given in RPBE. With shared crowding, 723 K. The precursor's carbon has no sink in the model's main runs, so any that stays shuts the face, and limits the growth by assumption. A lack of deposition by the precursor alone, or a window's upper end, is therefore no sign that it's stable. In the other limit, if its carbon can also become graphite with no barrier, which may be too easy, the precursor alone first goes on depositing at 475 °C in rev-vdW-DF2. Only bare C atoms and chains become graphite, so any other fragments can jam the face, and delay that by over 100 K.", "rev-vdW-DF2": 748.0, "r²SCAN+rVV10": 773.0, "optB88-vdW": 748.0}, {"member": "Ir(211)", "note": "In the model all sites are alike, and each fragment and top has the best place that was found, so on this face every site can act as the step's edge, and the terraces have no paths of their own. As the precursor lands, a ligand already lets go of much of its hold on the metal, so its binding includes that, and its first barriers aren't those of the whole molecule. Whether a search finds such a form is partly chance, and can make similar precursors' binding differ by over 2 eV. The precursor's carbon has no sink in the model's main runs, so any that stays shuts the face, and limits the growth by assumption. A lack of deposition by the precursor alone, or a window's upper end, is therefore no sign that it's stable. In the other limit, if its carbon can also become graphite with no barrier, which may be too easy, the precursor alone first goes on depositing at 375 °C in rev-vdW-DF2. Only bare C atoms and chains become graphite, so any other fragments can jam the face, and delay that by over 100 K.", "rev-vdW-DF2": 648.0, "r²SCAN+rVV10": 673.0, "optB88-vdW": 623.0, "RPBE": 548.0}]}, {"quantity": "the width of the film's window of self-limited growth up to 400 °C, in K (25 for each temperature in it)", "methods_and_checks": ["Our own mean-field simulations of thermal ALD on one face of the film, every 25 °C from 50 to 650 °C, with rate constants from plane-wave DFT: rev-vdW-DF2's structures and vibrations, and each functional's single points. Doses are 10 Pa of the precursor for 2 s and 100 Pa of each co-reactant for 10 s. optB88-vdW is close kin to rev-vdW-DF2, and RPBE has no dispersion, which can give a molecule a false barrier to landing. The model has only the film's own surface and buries free carbon only where a quantity says so, so it can miss the decomposition that ends a real window. It assumes that by-products never return, so that an uphill cycle can run, that a dose of Si or B limits itself, and that just one layer of a compound film can react in a cycle, and mixes freely. It also assumes that H and a co-reactant's own species don't crowd the precursor's, though in DFT's layers they do. Many windows rest on that, so a note gives rev-vdW-DF2's value with shared crowding where it differs. Each cycle has its own list of steps, whose choice can change a carbon-bearing precursor's growth hundreds of times, and decide whether there is any. A full layer can jam, since a step's products need their whole size in it, which can give a false lack of growth. Growth can be very sensitive to those sizes: making one residue 7% smaller cut one cycle's a hundredfold, and giving fragments that differ only in H their own sizes, in place of one, moved some onsets by over 200 K, in several functionals alike. Growth counts as the film's where it's near its composition, the precursor doesn't go on depositing with its residues, and no one foreign solid stays favoured, with over one atom a nm² of its foreign elements on the face, through all the doses (in unlimited growth, the precursor's) of the last cycle, or of most of the last ones where they swing. One usually is after some dose, so a real film may be impure. Growth doesn't count as self-limited where a longer dose of the precursor, or of a co-reactant with Al or Zn, was found to raise the deposit steeply, to several layers. All four functionals put every checked deposition from a halide, a carbonyl or RuO4 too far uphill, by about half of its enthalpy's mean size, so a lack of growth, or etching, may be false even where they agree. This model missed our pass mark against published processes (70% of each outcome right, and temperatures within 50 K, better than guessing their median and 75% in order). So did an earlier version, whose cases guided its changes. It ran at its own doses, on flat faces, and is fitted to no case, but wasn't built blind to any. Growth counted, self-limited or not, at any temperature that the paper tried, unless one foreign solid stayed favoured. The figures are rev-vdW-DF2's. Its new cases are too few for a pass. Of 6 processes that grew the metal, it grew it in 3, but all of those are just old cases with one more dose. In 6 that grew an oxide or a nitride, it grew no metal, but nothing else either. For 7 precursors, its temperatures of decomposition were a mean 219 K from the published ones (42% of the absolute temperature; +162 K with its sign), or 120 K (23%; +40 K) if their carbon can become graphite, against 85 K for guessing their median. Many of the published ones are only upper bounds, and one is disputed. On the old cases, which are no test of the changes, it grew the metal in 19 of the 24 that did (RPBE in 4, and rev-vdW-DF2 in 2 if every adsorbate crowds every other), and wrongly in 3 of the 11 that didn't. It was off by 78 K (16%; +58 K) in 18 lowest reported temperatures of growth, against 47 K for guessing, and by 267 K (50%; +255 K) in 8 of decomposition, or 126 K (24%; +37 K) with graphite, against 86 K. Temperatures outside 50 to 650 °C count as those ends, and without graphite 9 of the 15 precursors didn't decompose below 650 °C. Most of the processes that grew the metal burn the ligands of Ru, Rh or Ir, and none confirms the model's growth from a chloride, or of a silicide or an aluminide. The model also missed our pass mark on published processes for Co, Cu, Ni, Pt, W and four nitrides, with no silicide or aluminide among them. They were listed beforehand, but the model was then changed after runs on closely related cycles, and a few weren't calculated. In rev-vdW-DF2 it grew the metal in 13 of 15 that did (7 if every adsorbate crowds every other, and 4 in RPBE), though two of those were only a Cu precursor's own decomposition. The count stayed at 13 until more of nitrogen's steps were added, which made it 14, but that came after these results had been seen, so the gain is no test. It grew the metal in just 2 of 12 more that had been set aside as poorer tests. It grew a conducting nitride in 2 of 10 that did, and only from 450 °C. Of 28 that gave an oxide, another nitride or nothing, it wrongly grew the conductor in 11 (4 with that crowding), and nothing in 14. With O₂ or O₃ as the only co-reactant, all 12 processes of Co, Cu, Ni and W really gave oxides, but it gave the metal in 7. It was off by a mean 122 K (23% of the absolute temperature; +89 K with its sign) in 11 lowest reported temperatures of growth, most of all on the nitrides, against 79 K for guessing their median. In 11 temperatures of decomposition, many only bounds and none on Cu or Ni, it was off by 264 K (51%; +264 K), or 135 K (26%; +84 K) with graphite, against 66 K. Those figures count as 650 °C the 2 that didn't grow below that, and the 7 that didn't decompose (1 with graphite)."], "members": [{"member": "Ir(100)", "note": "With shared crowding, 250 K. The precursor's own deposition leaves 225 K of rev-vdW-DF2's window if its carbon can also become graphite with no barrier. At 200 °C rev-vdW-DF2 favours solid C after Ir(CH2CHCHCH2)Cp, by 0.81 eV an atom; and IrO2 after O3, by 0.51 eV an atom. The model keeps such atoms on top, for another dose to remove, so a real film may be less pure, or that solid. The precursor's carbon has no sink in the model's main runs, so any that stays shuts the face, and limits the growth by assumption. A lack of deposition by the precursor alone, or a window's upper end, is therefore no sign that it's stable. In the other limit, if its carbon can also become graphite with no barrier, which may be too easy, the precursor alone first goes on depositing at 225 °C in rev-vdW-DF2. Only bare C atoms and chains become graphite, so any other fragments can jam the face, and delay that by over 100 K. IrO2 or IrO3 leaves as fast as its vapour pressure in the model allows at 325 to 650 °C in rev-vdW-DF2; 500 to 650 °C in r²SCAN+rVV10; 350 to 650 °C in optB88-vdW. That rate is an upper bound, and the pressure can be several powers of ten off, so any etching, onset or end of growth there is unsure. Up to 400 °C the film is etched as IrO3 in only some functionals (400 °C in rev-vdW-DF2; 400 °C in optB88-vdW; 50 to 400 °C in RPBE), so that may be their error. At 50 °C that gas's vapour pressure is about 1e-21 Pa in rev-vdW-DF2, 1e-30 Pa in r²SCAN+rVV10, 1e-22 Pa in optB88-vdW and 1e2 Pa in RPBE.", "rev-vdW-DF2": 325.0, "r²SCAN+rVV10": 375.0, "optB88-vdW": 350.0, "RPBE": 0.0}, {"member": "Ir(111)", "note": "With shared crowding, 75 K. At 275 °C rev-vdW-DF2 favours solid C after Ir(CH2CHCHCH2)Cp, by 0.97 eV an atom; and IrO2 after O3, by 1.02 eV an atom. The model keeps such atoms on top, for another dose to remove, so a real film may be less pure, or that solid. The precursor's carbon has no sink in the model's main runs, so any that stays shuts the face, and limits the growth by assumption. A lack of deposition by the precursor alone, or a window's upper end, is therefore no sign that it's stable. In the other limit, if its carbon can also become graphite with no barrier, which may be too easy, the precursor alone first goes on depositing at 475 °C in rev-vdW-DF2. Only bare C atoms and chains become graphite, so any other fragments can jam the face, and delay that by over 100 K. IrO2 or IrO3 leaves as fast as its vapour pressure in the model allows at 325 to 350 and 425 to 650 °C in rev-vdW-DF2; 500 to 650 °C in r²SCAN+rVV10; 325 to 650 °C in optB88-vdW. That rate is an upper bound, and the pressure can be several powers of ten off, so any etching, onset or end of growth there is unsure. At 50 and 150 °C in r²SCAN+rVV10 the cycles don't settle, but swing, and their mean is given. Such swings need the model's uniform layer, and may not be real. Up to 400 °C the film is etched as IrO3 in only some functionals (400 °C in optB88-vdW; 50 to 400 °C in RPBE), so that may be their error. At 50 °C that gas's vapour pressure is about 1e-21 Pa in rev-vdW-DF2, 1e-30 Pa in r²SCAN+rVV10, 1e-22 Pa in optB88-vdW and 1e2 Pa in RPBE.", "rev-vdW-DF2": 225.0, "r²SCAN+rVV10": 275.0, "optB88-vdW": 175.0, "RPBE": 0.0}, {"member": "Ir(211)", "note": "With shared crowding, 75 K. The precursor's own deposition leaves 150 K of rev-vdW-DF2's window if its carbon can also become graphite with no barrier. At 300 °C rev-vdW-DF2 favours solid C after Ir(CH2CHCHCH2)Cp, by 0.91 eV an atom; and IrO2 after O3, by 1.06 eV an atom. The model keeps such atoms on top, for another dose to remove, so a real film may be less pure, or that solid. In the model all sites are alike, and each fragment and top has the best place that was found, so on this face every site can act as the step's edge, and the terraces have no paths of their own. As the precursor lands, a ligand already lets go of much of its hold on the metal, so its binding includes that, and its first barriers aren't those of the whole molecule. Whether a search finds such a form is partly chance, and can make similar precursors' binding differ by over 2 eV. The precursor's carbon has no sink in the model's main runs, so any that stays shuts the face, and limits the growth by assumption. A lack of deposition by the precursor alone, or a window's upper end, is therefore no sign that it's stable. In the other limit, if its carbon can also become graphite with no barrier, which may be too easy, the precursor alone first goes on depositing at 375 °C in rev-vdW-DF2. Only bare C atoms and chains become graphite, so any other fragments can jam the face, and delay that by over 100 K. IrO2 or IrO3 leaves as fast as its vapour pressure in the model allows at 325 and 400 to 650 °C in rev-vdW-DF2; 500 to 650 °C in r²SCAN+rVV10; 325 to 650 °C in optB88-vdW; 75 °C in RPBE. That rate is an upper bound, and the pressure can be several powers of ten off, so any etching, onset or end of growth there is unsure. Growth counts as self-limited at 225 to 300 °C in optB88-vdW, but may not be saturated, since at up to 100 K less the deposit rises steeply with a longer dose. At 200 °C in optB88-vdW the cycles don't settle, but swing, and their mean is given. Such swings need the model's uniform layer, and may not be real. Up to 400 °C the film is etched as IrO3 in only some functionals (400 °C in rev-vdW-DF2; 50 to 400 °C in RPBE), so that may be their error. At 50 °C that gas's vapour pressure is about 1e-21 Pa in rev-vdW-DF2, 1e-30 Pa in r²SCAN+rVV10, 1e-22 Pa in optB88-vdW and 1e2 Pa in RPBE.", "rev-vdW-DF2": 175.0, "r²SCAN+rVV10": 150.0, "optB88-vdW": 250.0, "RPBE": 0.0}], "agreement": {"margin": 25.0, "all methods but RPBE": {"on_each_member's_sign": {"agree": 3, "disagree": 0}, "on_each_pair's_order": {"agree": 2, "disagree": 1}}, "all methods": {"on_each_member's_sign": {"agree": 0, "disagree": 0, "too_close_to_tell": 3}, "on_each_pair's_order": {"agree": 0, "disagree": 1, "too_close_to_tell": 2}}, "r²SCAN+rVV10 against rev-vdW-DF2": {"on_each_member's_sign": {"agree": 3, "disagree": 0}, "on_each_pair's_order": {"agree": 3, "disagree": 0}, "mean_difference": 25.0, "mean_absolute_difference_as_percent_of_the_mean_size": 17.2, "mean_absolute_difference_in_changes_between_members_as_percent_of_their_mean_size": 50.0}, "optB88-vdW against rev-vdW-DF2": {"on_each_member's_sign": {"agree": 3, "disagree": 0}, "on_each_pair's_order": {"agree": 2, "disagree": 1}, "mean_difference": 16.7, "mean_absolute_difference_as_percent_of_the_mean_size": 20.7, "mean_absolute_difference_in_changes_between_members_as_percent_of_their_mean_size": 83.3}, "RPBE against rev-vdW-DF2": {"on_each_member's_sign": {"agree": 0, "disagree": 0, "too_close_to_tell": 3}, "on_each_pair's_order": {"agree": 0, "disagree": 0, "too_close_to_tell": 3}, "mean_difference": -242.0, "mean_absolute_difference_as_percent_of_the_mean_size": 100.0, "mean_absolute_difference_in_changes_between_members_as_percent_of_their_mean_size": 100.0}}}]}